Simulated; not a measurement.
{"material": "F-43m ZrCoBi(100) on P4₂/m PdS(001)", "family": "junctions of semiconductors and insulators", "design": {"substrate": "PdS", "film": "ZrCoBi", "fit": 1}, "method": "One abrupt interface between two stoichiometric slabs in vacuum, at 0 K, with the film strained to the substrate. Indices are on the axes of each space group's standard setting. Each crystal was relaxed beforehand in r²SCAN+rVV10 in VASP. The learned potential PET-MAD ranked its faces and endings, and with D3 chose the arrangement, and but for magnetic metals and some other magnets set the film's thinning and inner displacements and each slab's far face, which DFT holds as they are. r²SCAN+rVV10 in our DFT code (PAW, 480 eV, dipole correction) relaxed up to 6 Å on each side of the interface, and the same atoms of each slab alone, for up to three pairs of endings. The values are those of the pair with the highest work of separation less the cost of its two cuts, which is the potential's less what the bare slabs gain in DFT. Band edges are those of the unstrained bulk crystals in HSE06, plus any spin–orbit shift from r²SCAN in VASP, lined up by the atoms' potentials in each slab's middle, and followed to the interface along any field there.", "check_against_measurements": {"summary": "The valence offsets were compared with published measurements on 103 pairs, whatever face was measured, and the conduction offsets on 40, many of them derived from measured gaps. They were 0.91 and 0.93 eV off (root mean square). Half of the valence offsets were within 0.38 eV, but 19 missed by over 1 eV, and the worst by 3.9 eV. Sorted afterwards, those with a face that is said to be made neutral by a partly filled plane, or with a warning of a field, did no better than predicting no change, and those with a gap of over 6 eV were about 1.2 eV off. The work and the dipole are unchecked. About a fifth of the library was added after this comparison: most of its magnets, ordered alloys and semimetals, every crystal of over 24 atoms, and those with Pr, Nd or a noble gas.", "properties": {"valence offset": {"bar": "missed, with a mean error in a change of 0.92 eV, against a bar of 0.35 and 1.76 for predicting no change", "least_change_taken_as_resolved": "0.95 eV"}, "conduction offset": {"bar": "missed, with a mean error in a change of 0.70 eV, against a bar of 0.35 and 1.42 for predicting no change", "least_change_taken_as_resolved": "0.95 eV"}}}, "known_limit": "Our DFT code often warns that a k-mesh, which is shifted off Γ, lacks the crystal's symmetry. For 107 bulk crystals with that warning, the HSE06 gaps were within 0.1 eV of VASP's. Its effect on the slabs is untested.", "warnings": ["Nothing tests how far the two crystals would react in time, or whether this interface could be grown. Other faces, endings or oxygen contents can give very different values."], "caution": "Some of these results are doubtful; see the notes after them.", "substrate": {"formula": "PdS", "space_group": "P4_2/m", "lattice_lengths_A": [6.448, 6.448, 6.615], "face": "(001)", "cells_in_the_ending": 2, "outer_planes_before_relaxing": "Pd₃, Pd₂S₈ at 1.7 Å", "on_the_relaxed_bare_face": "each element's outermost atom lies at a depth of 0.0 Å for Pd and 0.3 Å for S", "hse06_gap_eV": 0.88, "r2scan_rvv10_gap_without_spin_orbit_coupling_eV": 0.17, "spin_orbit_coupling_included": true, "bare_ionisation_energy_eV": 6.26, "bare_electron_affinity_eV": 5.38}, "film": {"formula": "ZrCoBi", "space_group": "F-43m", "lattice_lengths_A": [6.167, 6.167, 6.167], "face": "(100)", "cells_in_the_ending": 2, "outer_planes_before_relaxing": "Co, Zr₂Bi₂ at 1.5 Å", "on_the_relaxed_bare_face": "each element's outermost atom lies at a depth of 0.0 Å for Co, 0.8 Å for Bi and 1.1 Å for Zr", "note": "The lattice lengths are the unstrained crystal's, and the bare levels the strained film's.", "hse06_gap_eV": 1.3, "r2scan_rvv10_gap_without_spin_orbit_coupling_eV": 1.14, "spin_orbit_coupling_included": true, "bare_ionisation_energy_eV": 4.52, "bare_electron_affinity_eV": 3.23}, "fit": "4 cells of ZrCoBi(100) on 2 of PdS(001), with [01-1] along [110], in 83.1 Å² and 208 atoms; the film is strained by +4.5% and +4.5% in the plane and −1.9% along its normal", "values": {"valence_offset_eV": 0.23, "conduction_offset_eV": 0.64, "work_of_separation_J_per_m2": 2.47, "shortest_distance_across_A": 2.13, "interface_dipole_eV": -1.51, "alignment": "staggered (type II), with the lower conduction edge in PdS and the higher valence edge in ZrCoBi"}, "standard_errors": {}, "definitions": {"valence_offset_eV": "The film's valence edge less the substrate's.", "conduction_offset_eV": "The film's conduction edge less the substrate's.", "work_of_separation_J_per_m2": "The energy to part the interface into two relaxed slabs, with the film still strained.", "shortest_distance_across_A": "The shortest distance between an atom of the substrate and one of the film.", "interface_dipole_eV": "How far joining raises the film's levels against the substrate's, from where a common vacuum level puts them."}, "search": ["the learned potential PET-MAD, with D3's dispersion, relaxed 32 placings, and has a work of separation of 2.47 J/m² for this one", "PdS(001) is made neutral by a partly filled outer plane, and ends, before relaxing and in 2 cells of its face, in Pd₃, Pd₂S₈ at 1.7 Å", "ZrCoBi(100) is made neutral by a partly filled outer plane, and ends, before relaxing and in 2 cells of its face, in Co, Zr₂Bi₂ at 1.5 Å"], "other_endings": [], "bonding": "shortest distance across 2.13 Å (Co–S, the film's atom first); contacts within 1.17 times their covalent radii and 0.7 Å of both atoms' shortest: Co–S 4.8 per nm² at 2.13–2.31 Å, Zr–S 3.6 per nm² at 2.58–2.79 Å, Zr–Pd 9.6 per nm² at 2.65–3.43 Å, Bi–Pd 7.2 per nm² at 2.75–2.91 Å, Co–Pd 2.4 per nm² at 2.93–3.01 Å", "structure": {"cell_A": [[6.448, 6.448, 0.0], [-6.448, 6.448, 0.0], [0.0, 0.0, 60.48]], "symbols": "Pd Pd Pd S S S S Pd Pd S S S S Pd Pd Pd Pd Pd Pd S S S S Pd Pd S S S S Pd Pd Pd Pd Pd Pd S S S S Pd Pd S S S S Pd Pd Pd Pd Pd Pd S S S S Pd Pd S S S S Pd Pd Pd Pd Pd Pd S S S S Pd Pd S S S S Pd Pd Pd Pd Pd Pd S S S S Pd Pd S S S S Pd Pd Pd Pd Pd Pd S S S S Pd Pd S S S S Pd Pd Pd Co Zr Bi Zr Bi Co Co Zr Bi Zr Bi Co Co Zr Bi Zr Bi Co Co Zr Bi Zr Bi Co Co Zr Bi Zr Bi Co Co Zr Bi Zr Bi Co Co Zr Bi Zr Bi Co Co Zr Bi Zr Bi Co Co Zr Bi Zr Bi Co Co Zr Bi Zr Bi Co Co Zr Bi Zr Bi Co Co Zr Bi Zr Bi Co Co Zr Bi Zr Bi Co Co Zr Bi Zr Bi Co Co Zr Bi Zr Bi Co Co Zr Bi Zr Bi Co", "substrate_atoms": 112, "positions_from_the_learned_potential_A": [[3.25, 3.26, 7.64], [-2.42, 5.81, 7.29], [-3.04, 3.17, 7.7], [2.31, 5.37, 7.87], [-1.88, 7.77, 8.15], [-4.46, 5.19, 8.0], [4.33, 7.51, 7.97], [-0.01, 0.05, 8.1], [0.21, 6.35, 8.04], [1.32, 1.99, 8.26], [-1.2, 10.93, 8.26], [1.33, 8.43, 8.27], [-0.84, 4.19, 7.71], [0.03, 9.65, 9.78], [3.51, 4.94, 9.84], [-3.45, 8.02, 9.9], [0.0, 3.24, 9.7], [-3.1, 4.89, 9.88], [3.01, 7.95, 9.88], [-1.2, 10.89, 11.34], [1.19, 2.03, 11.33], [-1.25, 4.44, 11.27], [1.23, 8.42, 11.35], [-6.44, 6.45, 11.51], [-0.01, 6.42, 11.48], [-1.98, 7.68, 11.66], [1.99, 5.21, 11.62], [4.48, 7.67, 11.66], [-4.46, 5.21, 11.67], [3.22, 6.45, 13.15], [1.66, 3.43, 13.15], [-1.66, 9.47, 13.15], [-3.22, 6.45, 13.15], [1.66, 9.87, 13.15], [-1.66, 3.02, 13.15], [1.98, 5.2, 14.66], [-1.98, 7.69, 14.66], [-4.46, 5.2, 14.66], [4.46, 7.69, 14.66], [0.0, 0.0, 14.8], [0.0, 6.45, 14.8], [1.25, 1.98, 14.94], [-1.25, 10.91, 14.94], [1.25, 8.43, 14.94], [-1.25, 4.46, 14.94], [-0.0, 9.67, 16.45], [3.43, 4.79, 16.45], [-3.43, 8.11, 16.45], [0.0, 3.22, 16.45], [-3.02, 4.79, 16.45], [3.02, 8.11, 16.45], [-1.25, 10.91, 17.97], [1.25, 1.98, 17.97], [-1.25, 4.46, 17.97], [1.25, 8.43, 17.97], [0.0, 0.0, 18.11], [0.0, 6.45, 18.11], [-1.98, 7.69, 18.25], [1.98, 5.2, 18.25], [4.46, 7.69, 18.25], [-4.46, 5.2, 18.25], [3.22, 6.45, 19.76], [1.66, 3.43, 19.76], [-1.66, 9.47, 19.76], [-3.22, 6.45, 19.76], [1.66, 9.87, 19.76], [-1.66, 3.02, 19.76], [1.98, 5.2, 21.28], [-1.98, 7.69, 21.28], [-4.46, 5.2, 21.28], [4.46, 7.69, 21.28], [0.0, 0.0, 21.42], [0.0, 6.45, 21.42], [1.25, 1.98, 21.56], [-1.25, 10.91, 21.56], [1.25, 8.43, 21.56], [-1.25, 4.46, 21.56], [-0.0, 9.67, 23.07], [3.43, 4.79, 23.07], [-3.43, 8.11, 23.07], [0.0, 3.22, 23.07], [-3.02, 4.79, 23.07], [3.02, 8.11, 23.07], [-1.24, 10.89, 24.61], [1.25, 1.97, 24.56], [-1.25, 4.47, 24.6], [1.25, 8.43, 24.6], [0.03, 12.85, 24.75], [0.0, 6.44, 24.7], [-1.97, 7.69, 24.85], [1.96, 5.19, 24.83], [4.49, 7.69, 24.82], [-4.46, 5.1, 24.91], [3.26, 6.39, 26.31], [1.68, 3.4, 26.32], [-1.52, 9.4, 26.41], [-3.15, 6.35, 26.35], [1.71, 9.75, 26.47], [-1.58, 2.97, 26.37], [2.17, 5.11, 27.92], [-1.76, 7.56, 27.77], [-4.29, 5.08, 27.96], [4.67, 7.56, 27.68], [0.16, 12.71, 27.9], [0.16, 6.24, 28.05], [1.55, 1.74, 27.88], [-1.18, 10.8, 28.42], [1.27, 8.25, 28.42], [-1.19, 4.3, 28.49], [-3.11, 8.41, 29.49], [0.04, 2.01, 29.68], [3.5, 8.45, 29.48], [0.12, 8.38, 53.19], [1.59, 3.39, 52.02], [-1.61, 10.12, 52.34], [5.11, 6.91, 52.03], [1.86, 6.65, 52.34], [0.13, 11.6, 50.63], [-3.1, 8.38, 50.63], [1.73, 6.77, 49.21], [4.96, 6.77, 49.11], [-1.49, 9.99, 49.21], [1.74, 9.99, 49.11], [0.13, 8.37, 47.64], [3.35, 5.15, 47.64], [1.74, 3.54, 46.13], [-1.49, 9.99, 46.13], [4.96, 6.76, 46.13], [1.74, 6.76, 46.13], [0.13, 11.6, 44.62], [-3.1, 8.37, 44.62], [1.74, 6.76, 43.11], [4.96, 6.76, 43.11], [-1.49, 9.99, 43.11], [1.74, 3.54, 43.11], [0.13, 8.37, 41.59], [3.35, 5.15, 41.59], [1.74, 3.54, 40.08], [-1.49, 9.99, 40.08], [4.96, 6.76, 40.08], [1.74, 6.76, 40.08], [0.13, 11.6, 38.57], [-3.1, 8.37, 38.57], [1.74, 6.76, 37.06], [4.96, 6.76, 37.06], [-1.49, 9.99, 37.06], [1.74, 3.54, 37.06], [0.13, 8.37, 35.55], [3.35, 5.15, 35.55], [1.73, 3.55, 34.09], [-1.5, 9.98, 33.99], [-1.47, 6.75, 34.07], [1.75, 6.78, 33.95], [0.15, 11.63, 32.6], [-3.12, 8.34, 32.5], [1.69, 6.71, 30.54], [4.9, 6.65, 31.12], [-1.18, 9.98, 30.84], [1.8, 3.62, 31.14], [3.45, 4.93, 29.66], [0.12, 1.93, 53.19], [1.59, 9.84, 52.02], [-1.61, 3.67, 52.34], [-1.34, 6.91, 52.03], [-4.59, 6.65, 52.34], [0.13, 5.16, 50.63], [3.35, 8.38, 50.63], [-4.72, 6.77, 49.21], [-1.49, 6.77, 49.11], [-1.49, 3.54, 49.21], [1.74, 3.54, 49.11], [0.13, 1.93, 47.64], [-3.1, 5.15, 47.64], [1.74, 9.99, 46.13], [-1.49, 3.54, 46.13], [-1.49, 6.76, 46.13], [-4.71, 6.76, 46.13], [0.13, 5.15, 44.62], [3.35, 8.37, 44.62], [-4.71, 6.76, 43.11], [-1.49, 6.76, 43.11], [-1.49, 3.54, 43.11], [1.74, 9.99, 43.11], [0.13, 1.93, 41.59], [-3.1, 5.15, 41.59], [1.74, 9.99, 40.08], [-1.49, 3.54, 40.08], [-1.49, 6.76, 40.08], [-4.71, 6.76, 40.08], [0.13, 5.15, 38.57], [3.35, 8.37, 38.57], [-4.71, 6.76, 37.06], [-1.49, 6.76, 37.06], [-1.49, 3.54, 37.06], [1.74, 9.99, 37.06], [0.13, 1.93, 35.55], [-3.1, 5.15, 35.55], [1.72, 10.0, 34.07], [-1.5, 3.51, 34.06], [4.96, 6.76, 34.08], [-4.7, 6.78, 34.04], [0.14, 5.13, 32.62], [3.34, 8.38, 32.47], [-4.71, 6.7, 30.99], [-1.4, 6.8, 31.09], [-1.43, 3.74, 31.08], [1.81, 10.09, 31.09], [-3.02, 5.16, 29.68]], "relaxed_positions_A": [[3.25, 3.26, 7.64], [-2.42, 5.81, 7.29], [-3.04, 3.17, 7.7], [2.31, 5.37, 7.87], [-1.88, 7.77, 8.15], [-4.46, 5.19, 8.0], [4.33, 7.51, 7.97], [-0.01, 0.05, 8.1], [0.21, 6.35, 8.04], [1.32, 1.99, 8.26], [-1.2, 10.93, 8.26], [1.33, 8.43, 8.27], [-0.84, 4.19, 7.71], [0.03, 9.65, 9.78], [3.51, 4.94, 9.84], [-3.45, 8.02, 9.9], [0.0, 3.24, 9.7], [-3.1, 4.89, 9.88], [3.01, 7.95, 9.88], [-1.2, 10.89, 11.34], [1.19, 2.03, 11.33], [-1.25, 4.44, 11.27], [1.23, 8.42, 11.35], [-6.44, 6.45, 11.51], [-0.01, 6.42, 11.48], [-1.98, 7.68, 11.66], [1.99, 5.21, 11.62], [4.48, 7.67, 11.66], [-4.46, 5.21, 11.67], [3.22, 6.45, 13.15], [1.66, 3.43, 13.15], [-1.66, 9.47, 13.15], [-3.22, 6.45, 13.15], [1.66, 9.87, 13.15], [-1.66, 3.02, 13.15], [1.98, 5.2, 14.66], [-1.98, 7.69, 14.66], [-4.46, 5.2, 14.66], [4.46, 7.69, 14.66], [0.0, 0.0, 14.8], [0.0, 6.45, 14.8], [1.25, 1.98, 14.94], [-1.25, 10.91, 14.94], [1.25, 8.43, 14.94], [-1.25, 4.46, 14.94], [0.0, 9.67, 16.45], [3.43, 4.79, 16.45], [-3.43, 8.11, 16.45], [0.0, 3.22, 16.45], [-3.02, 4.79, 16.45], [3.02, 8.11, 16.45], [-1.25, 10.91, 17.97], [1.25, 1.98, 17.97], [-1.25, 4.46, 17.97], [1.25, 8.43, 17.97], [0.0, 0.0, 18.11], [0.0, 6.45, 18.11], [-1.98, 7.69, 18.25], [1.98, 5.2, 18.25], [4.46, 7.69, 18.25], [-4.46, 5.2, 18.25], [3.22, 6.45, 19.76], [1.66, 3.43, 19.76], [-1.66, 9.47, 19.76], [-3.22, 6.45, 19.76], [1.66, 9.87, 19.76], [-1.66, 3.02, 19.76], [1.98, 5.2, 21.28], [-1.98, 7.69, 21.28], [-4.46, 5.2, 21.28], [4.46, 7.69, 21.28], [0.0, 0.0, 21.42], [0.0, 6.45, 21.42], [1.25, 1.98, 21.56], [-1.25, 10.91, 21.56], [1.25, 8.43, 21.56], [-1.25, 4.46, 21.56], [0.0, 9.67, 23.07], [3.43, 4.79, 23.07], [-3.43, 8.11, 23.07], [0.0, 3.22, 23.07], [-3.02, 4.79, 23.07], [3.02, 8.11, 23.07], [-1.25, 10.89, 24.61], [1.24, 1.96, 24.56], [-1.25, 4.48, 24.59], [1.25, 8.42, 24.59], [0.02, 12.85, 24.73], [-0.0, 6.44, 24.7], [-1.98, 7.68, 24.86], [1.96, 5.18, 24.83], [4.49, 7.68, 24.81], [-4.46, 5.12, 24.91], [3.27, 6.37, 26.31], [1.67, 3.39, 26.33], [-1.55, 9.41, 26.41], [-3.15, 6.35, 26.39], [1.72, 9.76, 26.45], [-1.56, 2.97, 26.36], [2.16, 5.09, 27.92], [-1.74, 7.58, 27.81], [-4.31, 5.04, 27.97], [4.69, 7.56, 27.67], [0.15, 12.68, 27.94], [0.2, 6.26, 28.05], [1.6, 1.68, 27.85], [-1.21, 10.78, 28.43], [1.32, 8.27, 28.33], [-1.19, 4.32, 28.45], [-3.14, 8.44, 29.55], [-0.0, 2.05, 29.61], [3.49, 8.35, 29.47], [0.13, 8.39, 53.22], [1.6, 3.41, 52.04], [-1.6, 10.14, 52.36], [5.12, 6.93, 52.05], [1.87, 6.66, 52.36], [0.14, 11.62, 50.65], [-3.09, 8.4, 50.65], [1.75, 6.78, 49.23], [4.97, 6.78, 49.13], [-1.47, 10.0, 49.23], [1.75, 10.01, 49.13], [0.14, 8.39, 47.66], [3.36, 5.17, 47.66], [1.75, 3.55, 46.15], [-1.47, 10.0, 46.15], [4.98, 6.78, 46.15], [1.75, 6.78, 46.15], [0.14, 11.61, 44.64], [-3.08, 8.39, 44.64], [1.75, 6.78, 43.13], [4.98, 6.78, 43.13], [-1.47, 10.0, 43.13], [1.75, 3.55, 43.13], [0.14, 8.39, 41.62], [3.36, 5.17, 41.62], [1.75, 3.55, 40.1], [-1.47, 10.0, 40.1], [4.98, 6.78, 40.1], [1.75, 6.78, 40.1], [0.14, 11.61, 38.59], [-3.08, 8.39, 38.59], [1.75, 6.78, 37.08], [4.98, 6.78, 37.08], [-1.47, 10.0, 37.08], [1.75, 3.55, 37.08], [0.14, 8.39, 35.57], [3.36, 5.17, 35.57], [1.75, 3.56, 34.1], [-1.49, 9.99, 34.01], [-1.47, 6.75, 34.09], [1.76, 6.8, 33.96], [0.15, 11.65, 32.6], [-3.09, 8.38, 32.48], [1.61, 6.78, 30.67], [4.88, 6.65, 31.15], [-1.21, 9.98, 30.89], [1.8, 3.66, 31.13], [3.45, 4.99, 29.61], [0.13, 1.94, 53.22], [1.6, 9.86, 52.04], [-1.6, 3.69, 52.36], [-1.33, 6.93, 52.05], [-4.58, 6.66, 52.36], [0.14, 5.17, 50.65], [3.36, 8.4, 50.65], [-4.7, 6.78, 49.23], [-1.47, 6.78, 49.13], [-1.47, 3.55, 49.23], [1.75, 3.56, 49.13], [0.14, 1.94, 47.66], [-3.08, 5.17, 47.66], [1.75, 10.0, 46.15], [-1.47, 3.55, 46.15], [-1.47, 6.78, 46.15], [-4.7, 6.78, 46.15], [0.14, 5.17, 44.64], [3.36, 8.39, 44.64], [-4.7, 6.78, 43.13], [-1.47, 6.78, 43.13], [-1.47, 3.55, 43.13], [1.75, 10.0, 43.13], [0.14, 1.94, 41.62], [-3.08, 5.17, 41.62], [1.75, 10.0, 40.1], [-1.47, 3.55, 40.1], [-1.47, 6.78, 40.1], [-4.7, 6.78, 40.1], [0.14, 5.17, 38.59], [3.36, 8.39, 38.59], [-4.7, 6.78, 37.08], [-1.47, 6.78, 37.08], [-1.47, 3.55, 37.08], [1.75, 10.0, 37.08], [0.14, 1.94, 35.57], [-3.08, 5.17, 35.57], [1.75, 10.03, 34.09], [-1.49, 3.52, 34.07], [4.98, 6.78, 34.11], [-4.68, 6.81, 34.02], [0.14, 5.13, 32.61], [3.35, 8.39, 32.48], [-4.72, 6.7, 30.95], [-1.42, 6.77, 31.08], [-1.47, 3.7, 31.08], [1.77, 10.05, 31.08], [-3.0, 5.09, 29.65]], "largest_force_eV_per_A": 0.078}, "notes_on_the_results": {"warnings": ["PdS's bare levels, and so the dipole, are those of its partly filled plane, and may be far from a real surface's. So may the line-up, where the crystals hardly bond.", "In the slab of ZrCoBi, the elements' potentials have shifted from the bulk's by amounts that differ by 0.31 eV, and their mean places its edges.", "Alone, the slab of ZrCoBi has states deep in its gap, as a face that isn't fully reconstructed does. Its bare levels, the dipole and the work may therefore be far from a real surface's, and so may the line-up where the crystals hardly bond.", "The joined cell has next to no gap in r²SCAN, so the offsets depend on how the states there are filled.", "Alone, the slab of PdS has rearranged, moving an atom of Pd by 2.1 Å. Its bare levels are that slab's, and the work is measured against it."]}, "run_times": ["structure search with the learned potential PET-MAD and D3 (208 atoms): 669 s on 16 vCPUs (AMD EPYC).", "r²SCAN+rVV10 potentials and edges of a bulk crystal in our DFT code, 2 runs (3 to 16 atoms): 6 to 8 s each on 16 vCPUs (AMD EPYC, Intel Xeon).", "HSE06 band edges of a bulk crystal in our DFT code, 2 runs (3 to 16 atoms): 10 to 12 s each on 16 vCPUs (AMD EPYC, Intel Xeon).", "r²SCAN+rVV10 relaxation of a slab in our DFT code, 3 runs (96 to 208 atoms): 324 to 1,617 s each on 16 vCPUs (Intel Xeon).", "r²SCAN+rVV10 single point of a slab in our DFT code, 3 runs (96 to 208 atoms): 90 to 379 s each on 16 vCPUs (Intel Xeon)."]}